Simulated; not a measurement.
{"step": "HCN* → CH* + N*", "face": "PtSi(011)", "method": "r²SCAN+rVV10 single points in two plane-wave PAW programs, our DFT code and VASP 6.6.1 (at 600 eV, mostly on its GW or hard potentials, with real-space projectors and from a rough start in RPBE), on a saddle and the minima on its two sides, as rev-vdW-DF2 made them from a learned potential's path. They share the slab of 96 atoms, the k-mesh and the smearing. Both values are without spin, so that they can be compared. rev-vdW-DF2 found no moment at the saddle, though r²SCAN may have a lower, magnetic state. The minima needn't be the lowest states of the reactants and products, and a star marks what is adsorbed. This tests the programs, and says nothing of the functional's own error.", "bonded": {"before": "C to 2 Si; N to 2 Si", "top": "C to 2 Si; N to 2 Si", "after": "C to 1 Pt and 2 Si; N to 1 Pt and 2 Si"}, "top_above_the_minimum_before_it_eV": {"our DFT code": 0.677, "VASP": 0.686, "difference": "0.009 eV, 1.3% of their mean size"}, "top_above_the_minimum_after_it_eV": {"our DFT code": 1.106, "VASP": 1.102, "difference": "0.004 eV, 0.4% of their mean size"}, "run_times": ["r²SCAN+rVV10 single point on a slab in our DFT code, with a search for lower electronic states, 3 runs (99 atoms): 230 to 273 s each on 16 vCPUs (AMD EPYC, Intel Xeon)."]}